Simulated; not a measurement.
{"formula": "BiTi2Se6", "space_group": "C2/m", "property": "orbital make-up of the electronic states", "method": {"name": "r²SCAN+rVV10, with Löwdin's projections of the states", "program": "our DFT code", "known_error": "In our tests on 61 crystals, our DFT code and VASP agreed within 0.05 eV on a centre and 1 point on a share nine times in ten, but another choice of orbitals often changes a share by 10 to 60% of itself, and typically moves a centre by 0.1 eV, or by 0.3 for an early metal's d and 0.7 for a metal's p."}, "notes": ["Our DFT code projects the states on free atoms' orbitals, made orthogonal by Löwdin's method, and our own script averages over energy, so counts and shares are approximate.", "A shell's centre is the mean energy of the middle 80% of its filled states, over all its element's atoms, and its marks are the means around their 10% and 90% points. Its count includes its share of the bonds, so a formally empty shell has one too.", "Energies are from the Fermi level, and states are counted down to −17 eV. A shell may have gaps between its marks, so its centre is a mean and needn't be a level. Weight in a distant band can pull a mark far out, and the centre too.", "Densities of states are of both spins, and are converged to about 5%, except beside narrow peaks and in dips. Those at the Fermi level are averaged over about 0.1 eV, so beside a steep edge they take in its tail.", "The rest of the states lies in shells that aren't named, such as most elements' outer s, or in no orbital, as between the atoms. Most metals' empty p shells aren't projected on, so their neighbours' counts and shares take in part of that weight.", "These states are calculated without spin–orbit coupling, which would split Bi 6p and Se 4p."], "values": {"filled_shells": {"Ti 3d": {"electrons_per_atom": 2.6, "centre_eV": -2.47, "lower_mark_eV": null, "upper_mark_eV": -0.9}, "Bi 6s": {"electrons_per_atom": 1.9, "centre_eV": -10.47, "lower_mark_eV": -14.1, "upper_mark_eV": -4.2}, "Bi 6p": {"electrons_per_atom": 2.4, "centre_eV": null, "lower_mark_eV": null, "upper_mark_eV": -1.7}, "Se 4p": {"electrons_per_atom": 4.5, "centre_eV": -2.42, "lower_mark_eV": -4.3, "upper_mark_eV": -0.7}}, "states_at_the_fermi_level_per_eV_per_atom": 0.36, "mean_states_per_eV_per_atom_in_ranges_from_the_fermi_level": {"−1.5 to 0 eV": 0.65, "−0.3 to 0 eV": 0.43, "0 to 0.3 eV": 0.27, "0 to 1.5 eV": 0.41}, "shares_at_the_fermi_level_percent": {"Se 4p": 83, "Ti 3d": 11, "Bi 6s": 2, "Bi 6p": 2, "the rest": 3}, "states_at_the_fermi_level_per_eV_per_atom_of_its_element": {"Ti 3d": 0.17, "Bi 6s": 0.073, "Bi 6p": 0.056, "Se 4p": 0.45}}, "structure": {"cell": {"a": 16.685, "b": 3.646, "c": 7.466, "beta": 102.12}, "sites": [["Ti", "4i", 0.3283, 0, 0.6549], ["Bi", "2a", 0, 0, 0], ["Se", "4i", 0.1757, 0, 0.1073], ["Se", "4i", 0.1717, 0, 0.5897], ["Se", "4i", 0.4853, 0, 0.7022]], "relaxed_in": "r²SCAN+rVV10", "starting_structure": "a guess, made by putting other elements into a known structure and scaling its cell"}, "ground_state": {"method": "r²SCAN+rVV10", "program": "our DFT code", "energy_above_hull_meV_per_atom": 92, "magnetic_order": "none"}, "notes_on_the_results": {"notes": ["Part of Bi 6p lies far down, among the s bands, which pull its lower mark down to −12.7 eV, and can pull its centre too, which comes out at −4.53 eV, so neither is given as a value.", "Part of Ti 3d lies far down, among the s bands, which pull its lower mark down to −6.6 eV, so that isn't given as a value.", "Within 1.5 eV of the Fermi level the density of states, per eV and atom and averaged over about 0.1 eV, is highest (0.92) at the upper end of that range. Within 1.5 eV of the Fermi level it is lowest (0.079) at +0.55 eV."]}, "run_times": {"this_property": ["Our DFT code, r²SCAN+rVV10 single point with density of states (9 atoms, 500 k-points, 2,916-point k-mesh for the density of states): 73 s on 16 vCPUs (AMD EPYC)."]}}